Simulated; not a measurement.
{"series": "Adsorption of the methylchlorosilanes on hydroxylated α-Al₂O₃(0001), with 15.3 bridging OH per nm², beyond DFT", "what_changes": "the number of Cl", "about": "These values are gathered from the members' own records, and the series may have further members that aren't given here. A pair of members is compared in the methods that have both. The methods disagree on it if two put it in opposite orders, each by more than any stated margin, and it's otherwise too close to tell if one is within that margin. Signs are counted likewise. A percentage is null where the mean size is within the margin. Agreement between methods doesn't show that they're right.", "quantities": [{"quantity": "adsorption energy, in eV", "methods_and_checks": ["Plane-wave PAW DFT, with one adsorbate in a periodic slab's cell. A learned potential proposed the poses, r²SCAN+rVV10 relaxed the best, and the other functionals took its lowest structure, which they relaxed again on metals and left as it was elsewhere, so another form may be lower in them. Each value is for the lowest structure found in which the adsorbate stays whole, counted from the clean slab and the free adsorbate, and is negative for binding. A member that reacted in every start, or in effect in its lowest structure, is missing. Reactions weren't searched for and no barrier was calculated, so a member with no remark on a lower product may be only metastable too. Members can also differ in their cell, as each one's coverage shows, and unlike surfaces in their slab's thickness and in how fully they're ended. The methods beyond DFT are single points on r²SCAN+rVV10's structures. The RPA takes the whole slab and PBEsol's orbitals, and rSE adds renormalised single excitations. A CCSD(T)-corrected value is RPA+rSE's on the slab, or failing that r²SCAN+rVV10's, plus CCSD(T)'s difference from it on a capped cluster."], "members": [{"member": "SiMe3Cl", "note": "0.7 per nm²; hydrogen-bonded; in r²SCAN+rVV10 its class is unchecked against measurements; in RPA+rSE its class is unchecked against measurements", "RPA+rSE": -0.47, "RPA": -0.35, "r²SCAN+rVV10": -0.54, "rev-vdW-DF2": -0.49, "RPBE-D3": -0.59, "HSE06-D3": -0.64, "ωB97M-V": -0.57}, {"member": "SiCl4", "note": "0.7 per nm²; hydrogen-bonded; in r²SCAN+rVV10 its class is unchecked against measurements; in RPA+rSE its class is unchecked against measurements", "RPA+rSE": -0.41, "RPA": -0.3, "r²SCAN+rVV10": -0.45, "rev-vdW-DF2": -0.4, "RPBE-D3": -0.48, "HSE06-D3": -0.58, "ωB97M-V": -0.49}], "agreement": {"margin": 0.05, "all methods": {"on_each_member's_sign": {"agree": 2, "disagree": 0}, "on_each_pair's_order": {"agree": 0, "disagree": 0, "too_close_to_tell": 1}}, "RPA against RPA+rSE": {"on_each_member's_sign": {"agree": 2, "disagree": 0}, "on_each_pair's_order": {"agree": 0, "disagree": 0, "too_close_to_tell": 1}, "mean_difference": 0.115, "mean_absolute_difference_as_percent_of_the_mean_size": 26.1, "mean_absolute_difference_in_changes_between_members_as_percent_of_their_mean_size": 16.7}, "r²SCAN+rVV10 against RPA+rSE": {"on_each_member's_sign": {"agree": 2, "disagree": 0}, "on_each_pair's_order": {"agree": 1, "disagree": 0}, "mean_difference": -0.055, "mean_absolute_difference_as_percent_of_the_mean_size": 12.5, "mean_absolute_difference_in_changes_between_members_as_percent_of_their_mean_size": 50.0}, "rev-vdW-DF2 against RPA+rSE": {"on_each_member's_sign": {"agree": 2, "disagree": 0}, "on_each_pair's_order": {"agree": 1, "disagree": 0}, "mean_difference": -0.005, "mean_absolute_difference_as_percent_of_the_mean_size": 3.4, "mean_absolute_difference_in_changes_between_members_as_percent_of_their_mean_size": 50.0}, "RPBE-D3 against RPA+rSE": {"on_each_member's_sign": {"agree": 2, "disagree": 0}, "on_each_pair's_order": {"agree": 1, "disagree": 0}, "mean_difference": -0.095, "mean_absolute_difference_as_percent_of_the_mean_size": 21.6, "mean_absolute_difference_in_changes_between_members_as_percent_of_their_mean_size": 83.3}, "HSE06-D3 against RPA+rSE": {"on_each_member's_sign": {"agree": 2, "disagree": 0}, "on_each_pair's_order": {"agree": 1, "disagree": 0}, "mean_difference": -0.17, "mean_absolute_difference_as_percent_of_the_mean_size": 38.6, "mean_absolute_difference_in_changes_between_members_as_percent_of_their_mean_size": 0.0}, "ωB97M-V against RPA+rSE": {"on_each_member's_sign": {"agree": 2, "disagree": 0}, "on_each_pair's_order": {"agree": 1, "disagree": 0}, "mean_difference": -0.09, "mean_absolute_difference_as_percent_of_the_mean_size": 20.5, "mean_absolute_difference_in_changes_between_members_as_percent_of_their_mean_size": 33.3}}}]}